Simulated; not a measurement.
{"series": "Wet etching by HF₂⁻ with NH₄⁺, with 3 further water molecules: Si–GeH₃, with H or GeH₃ on the centre", "what_changes": "the number of GeH₃ groups on the centre", "about": "These values are gathered from the members' own records, and the series may have further members that aren't given here. A pair of members is compared in the methods that have both. The methods disagree on it if two put it in opposite orders, each by more than any stated margin, and it's otherwise too close to tell if one is within that margin. Signs are counted likewise. A percentage is null where the mean size is within the margin. Agreement between methods doesn't show that they're right.", "quantities": [{"quantity": "the free-energy barrier at 25 °C, in kJ/mol, as the largest rise from the separate reactants, their complex or an intermediate", "methods_and_checks": ["Each cluster is a free molecule, whose name gives the bond that breaks after a dash, or as atoms 1 and 2 of its SMILES, and one step's rate isn't a film's etch rate. The functionals' values are def2-TZVPD single points by PySCF 2.15.1, in SMD water unless another continuum is named, on B3LYP-D4's structures, which a learned potential proposed, and with B3LYP-D4's vibrations. Any CCSD(T) is Psi4 1.11's DLPNO, with MP2's correction to the basis limit and ωB97M-V's solvation. The separate reactants are the cluster alone, and the etchant with its waters, each at 1 mol/L but for water, which is pure. Every method's barrier is along the path whose top is the lowest found by ωB97M-V, though it may start from a minimum beside that path, and every method's highest free energy is on that same path, which needn't be the lowest by the other methods. These calculations missed their check against measurements. ωB97M-V's barriers are 13 kJ/mol (17%) off on average for molecules in water, and order 49 of 53 clearly different pairs rightly, but its differences are about as far off as the measured ones are large. Against films' etch rates it's 27 kJ/mol (30%) off for Si, Ge and their compounds, and 44 (54%) too low for metals' oxides. It orders only 24 of 35 clear pairs of films rightly, and wrongly makes nitride faster than silica in dilute HF, and Ge slower than Si in H₂O₂.", "The etchant's parts start together, and the cost of bringing them together from a dilute bath is left out."], "members": [{"member": "SiH₃–GeH₃", "note": "Associative. Its zero leaves out the coming together of HF₂⁻ and NH₄⁺ from a dilute bath, whose free energy is +11 kJ/mol by ωB97M-V at 1 mol/L, from three waters round each. Its record lists a doubt.", "ωB97M-V": 81.1, "PBE0-D3(BJ)": 88.6, "r²SCAN-D4": 83.3, "LC-ωPBE-D3(BJ)": 102.7, "ωB97M-V in C-PCM": 83.7}, {"member": "SiH₂(GeH₃)–GeH₃", "note": "Associative. Its zero leaves out the coming together of HF₂⁻ and NH₄⁺ from a dilute bath, whose free energy is +11 kJ/mol by ωB97M-V at 1 mol/L, from three waters round each. Its record lists a doubt.", "ωB97M-V": 85.8, "PBE0-D3(BJ)": 94.0, "r²SCAN-D4": 86.7, "LC-ωPBE-D3(BJ)": 107.0, "ωB97M-V in C-PCM": 93.0}, {"member": "SiH(GeH₃)₂–GeH₃", "note": "Associative. Its zero leaves out the coming together of HF₂⁻ and NH₄⁺ from a dilute bath, whose free energy is +11 kJ/mol by ωB97M-V at 1 mol/L, from three waters round each.", "ωB97M-V": 95.8, "PBE0-D3(BJ)": 104.3, "r²SCAN-D4": 98.2, "LC-ωPBE-D3(BJ)": 117.3, "ωB97M-V in C-PCM": 100.1}, {"member": "Si(GeH₃)₃–GeH₃", "note": "Direct. Its zero leaves out the coming together of HF₂⁻ and NH₄⁺ from a dilute bath, whose free energy is +11 kJ/mol by ωB97M-V at 1 mol/L, from three waters round each.", "ωB97M-V": 108.9, "PBE0-D3(BJ)": 120.7, "r²SCAN-D4": 114.4, "LC-ωPBE-D3(BJ)": 130.9, "ωB97M-V in C-PCM": 122.5}], "agreement": {"margin": 4.0, "all methods": {"on_each_member's_sign": {"agree": 4, "disagree": 0}, "on_each_pair's_order": {"agree": 5, "disagree": 0, "too_close_to_tell": 1}}, "PBE0-D3(BJ) against ωB97M-V": {"on_each_member's_sign": {"agree": 4, "disagree": 0}, "on_each_pair's_order": {"agree": 6, "disagree": 0}, "mean_difference": 9.0, "mean_absolute_difference_as_percent_of_the_mean_size": 9.7, "mean_absolute_difference_in_changes_between_members_as_percent_of_their_mean_size": 14.1}, "r²SCAN-D4 against ωB97M-V": {"on_each_member's_sign": {"agree": 4, "disagree": 0}, "on_each_pair's_order": {"agree": 5, "disagree": 0, "too_close_to_tell": 1}, "mean_difference": 2.75, "mean_absolute_difference_as_percent_of_the_mean_size": 3.0, "mean_absolute_difference_in_changes_between_members_as_percent_of_their_mean_size": 15.0}, "LC-ωPBE-D3(BJ) against ωB97M-V": {"on_each_member's_sign": {"agree": 4, "disagree": 0}, "on_each_pair's_order": {"agree": 6, "disagree": 0}, "mean_difference": 21.6, "mean_absolute_difference_as_percent_of_the_mean_size": 23.2, "mean_absolute_difference_in_changes_between_members_as_percent_of_their_mean_size": 2.7}, "ωB97M-V in C-PCM against ωB97M-V": {"on_each_member's_sign": {"agree": 4, "disagree": 0}, "on_each_pair's_order": {"agree": 6, "disagree": 0}, "mean_difference": 6.93, "mean_absolute_difference_as_percent_of_the_mean_size": 7.5, "mean_absolute_difference_in_changes_between_members_as_percent_of_their_mean_size": 38.4}}}, {"quantity": "the path's highest free energy above the separate reactants at 25 °C, in kJ/mol", "methods_and_checks": ["Each cluster is a free molecule, whose name gives the bond that breaks after a dash, or as atoms 1 and 2 of its SMILES, and one step's rate isn't a film's etch rate. The functionals' values are def2-TZVPD single points by PySCF 2.15.1, in SMD water unless another continuum is named, on B3LYP-D4's structures, which a learned potential proposed, and with B3LYP-D4's vibrations. Any CCSD(T) is Psi4 1.11's DLPNO, with MP2's correction to the basis limit and ωB97M-V's solvation. The separate reactants are the cluster alone, and the etchant with its waters, each at 1 mol/L but for water, which is pure. Every method's barrier is along the path whose top is the lowest found by ωB97M-V, though it may start from a minimum beside that path, and every method's highest free energy is on that same path, which needn't be the lowest by the other methods. These calculations missed their check against measurements. ωB97M-V's barriers are 13 kJ/mol (17%) off on average for molecules in water, and order 49 of 53 clearly different pairs rightly, but its differences are about as far off as the measured ones are large. Against films' etch rates it's 27 kJ/mol (30%) off for Si, Ge and their compounds, and 44 (54%) too low for metals' oxides. It orders only 24 of 35 clear pairs of films rightly, and wrongly makes nitride faster than silica in dilute HF, and Ge slower than Si in H₂O₂.", "The etchant's parts start together, and the cost of bringing them together from a dilute bath is left out."], "members": [{"member": "SiH₃–GeH₃", "ωB97M-V": 81.1, "PBE0-D3(BJ)": 88.6, "r²SCAN-D4": 83.3, "LC-ωPBE-D3(BJ)": 102.7, "ωB97M-V in C-PCM": 83.7}, {"member": "SiH₂(GeH₃)–GeH₃", "ωB97M-V": 85.8, "PBE0-D3(BJ)": 94.0, "r²SCAN-D4": 86.7, "LC-ωPBE-D3(BJ)": 107.0, "ωB97M-V in C-PCM": 93.0}, {"member": "SiH(GeH₃)₂–GeH₃", "ωB97M-V": 95.8, "PBE0-D3(BJ)": 104.3, "r²SCAN-D4": 98.2, "LC-ωPBE-D3(BJ)": 117.3, "ωB97M-V in C-PCM": 100.1}, {"member": "Si(GeH₃)₃–GeH₃", "ωB97M-V": 108.9, "PBE0-D3(BJ)": 120.7, "r²SCAN-D4": 114.4, "LC-ωPBE-D3(BJ)": 130.9, "ωB97M-V in C-PCM": 122.5}], "agreement": {"margin": 4.0, "all methods": {"on_each_member's_sign": {"agree": 4, "disagree": 0}, "on_each_pair's_order": {"agree": 5, "disagree": 0, "too_close_to_tell": 1}}, "PBE0-D3(BJ) against ωB97M-V": {"on_each_member's_sign": {"agree": 4, "disagree": 0}, "on_each_pair's_order": {"agree": 6, "disagree": 0}, "mean_difference": 9.0, "mean_absolute_difference_as_percent_of_the_mean_size": 9.7, "mean_absolute_difference_in_changes_between_members_as_percent_of_their_mean_size": 14.1}, "r²SCAN-D4 against ωB97M-V": {"on_each_member's_sign": {"agree": 4, "disagree": 0}, "on_each_pair's_order": {"agree": 5, "disagree": 0, "too_close_to_tell": 1}, "mean_difference": 2.75, "mean_absolute_difference_as_percent_of_the_mean_size": 3.0, "mean_absolute_difference_in_changes_between_members_as_percent_of_their_mean_size": 15.0}, "LC-ωPBE-D3(BJ) against ωB97M-V": {"on_each_member's_sign": {"agree": 4, "disagree": 0}, "on_each_pair's_order": {"agree": 6, "disagree": 0}, "mean_difference": 21.6, "mean_absolute_difference_as_percent_of_the_mean_size": 23.2, "mean_absolute_difference_in_changes_between_members_as_percent_of_their_mean_size": 2.7}, "ωB97M-V in C-PCM against ωB97M-V": {"on_each_member's_sign": {"agree": 4, "disagree": 0}, "on_each_pair's_order": {"agree": 6, "disagree": 0}, "mean_difference": 6.93, "mean_absolute_difference_as_percent_of_the_mean_size": 7.5, "mean_absolute_difference_in_changes_between_members_as_percent_of_their_mean_size": 38.4}}}]}